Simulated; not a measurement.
{"formula": "La2TaIr3", "space_group": "R-3m", "property": "orbital make-up of the electronic states", "method": {"name": "r²SCAN, with Löwdin's projections of the states", "program": "our DFT code", "known_error": "In our tests on 61 crystals, our DFT code and VASP agreed within 0.05 eV on a centre and 1 point on a share nine times in ten, but another choice of orbitals often changes a share by 10 to 60% of itself, and typically moves a centre by 0.1 eV, or by 0.3 for an early metal's d and 0.7 for a metal's p."}, "notes": ["Our DFT code projects the states on free atoms' orbitals, made orthogonal by Löwdin's method, and our own script averages over energy, so counts and shares are approximate.", "A shell's centre is the mean energy of the middle 80% of its filled states, over all its element's atoms, and its marks are the means around their 10% and 90% points. Its count includes its share of the bonds, so a formally empty shell has one too.", "Energies are from the Fermi level, and states are counted down to −12 eV, or −17 for La 5d and Ta 5d. A shell may have gaps between its marks, so its centre is a mean and needn't be a level. Weight in a distant band can pull a mark far out, and the centre too.", "Densities of states are of both spins, and are converged to about 5%, except beside narrow peaks and in dips. Those at the Fermi level are averaged over about 0.1 eV, so beside a steep edge they take in its tail.", "The rest of the states lies in shells that aren't named, such as most elements' outer s, or in no orbital, as between the atoms. Most metals' empty p shells aren't projected on, so their neighbours' counts and shares take in part of that weight.", "The d shell of La is wide enough to take in part of the neighbours' states, so its weight in the filled states and at the Fermi level can be too high.", "The f shell of La is empty in the free atom, so its count is mixed in from other states, and its weight in the filled states and at the Fermi level depends much on the projection.", "These states are calculated without spin–orbit coupling, which would split Ir 5d and Ta 5d."], "structure": {"cell": {"a": 5.835, "c": 12.295}, "sites": [["La", "6c", 0, 0, 0.3744], ["Ta", "3a", 0, 0, 0], ["Ir", "9d", 0.5, 0, 0.5]], "relaxed_in": "r²SCAN", "starting_structure": "a guess, made by putting other elements into another crystal's structure, and relaxing or resizing it with learned potentials"}, "values": {"filled_shells": {"La 5d": {"electrons_per_atom": 2.3, "centre_eV": -2.81, "lower_mark_eV": -5.3, "upper_mark_eV": -0.6}, "La 4f": {"electrons_per_atom": 0.2, "centre_eV": -2.04, "lower_mark_eV": -4.1, "upper_mark_eV": -0.4}, "Ta 5d": {"electrons_per_atom": 3.9, "centre_eV": -2.76, "lower_mark_eV": -5.2, "upper_mark_eV": -0.4}, "Ir 5d": {"electrons_per_atom": 7.9, "centre_eV": -2.87, "lower_mark_eV": -4.5, "upper_mark_eV": -1.3}}, "states_at_the_fermi_level_per_eV_per_atom": 0.55, "mean_states_per_eV_per_atom_in_ranges_from_the_fermi_level": {"−1.5 to 0 eV": 0.73, "−0.3 to 0 eV": 0.53, "0 to 0.3 eV": 0.56, "0 to 1.5 eV": 0.59}, "shares_at_the_fermi_level_percent": {"Ta 5d": 28, "Ir 5d": 25, "La 5d": 24, "La 4f": 5, "the rest": 17}, "states_at_the_fermi_level_per_eV_per_atom_of_its_element": {"La 5d": 0.4, "La 4f": 0.082, "Ta 5d": 0.93, "Ir 5d": 0.28}}, "ground_state": {"method": "r²SCAN", "program": "our DFT code", "energy_above_hull_meV_per_atom": 0, "magnetic_order": "none"}, "notes_on_the_results": {"notes": ["Within 1.5 eV of the Fermi level the density of states, per eV and atom and averaged over about 0.1 eV, is highest (1.39) at the lower end of that range. Within 1.5 eV of the Fermi level it is lowest (0.42) at +0.70 eV."]}, "run_times": {"this_property": ["Our DFT code, r²SCAN single point with density of states (6 atoms, 8×8×8 k-mesh, 14×14×14 k-mesh for the density of states): 12 s on 16 vCPUs (AMD EPYC)."]}}